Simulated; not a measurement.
{"subject": "Segregation of Ni to the Σ9 (114)[1-10] symmetric tilt boundary of Cu (fcc)", "series": ["Guests at the Σ9 (114)[1-10] symmetric tilt boundary of Cu (fcc), in which the guest changes", "Ni at the grain boundaries of Cu (fcc), in which the boundary changes", "Ni at the Σ9 (114)[1-10] symmetric tilt boundary of fcc metals, in which the host changes"], "method": "Plane-wave PAW r²SCAN, at a cutoff of 480 eV, with no spin–orbit coupling, zero-point energy or entropy. The periodic cell has 216 sites and one guest for every 1.08 nm² of the boundary, 10.1 Å from its images. Its size is fixed, and its second boundary, whose atoms are held, is 11.5 Å away. The learned potential PET-MAD proposed forms at the boundary from 24 starts. r²SCAN relaxed 9 of those forms, mostly the likeliest to be lowest. The perfect crystal, in a cell of 108 sites, was searched likewise. The starts had the guest both on sites and in holes, and an atom that it replaces goes to the perfect crystal. A guest beside a vacancy wasn't tried, and a large one may lie lower there. Relaxations ran to 0.015 eV/Å, looser than the program's default, on 4 k-points with a Gaussian smearing of 0.25 eV. Each energy is a single point on 24 k-points, at a smearing of 0.15 eV, with a search for lower electronic states, extrapolated to no smearing. In those the program solves a few k-points and interpolates to the rest, which isn't its default, and the search's trials take a coarser mesh. The other cells' meshes are about as dense. The other methods are such single points on r²SCAN's lowest structures, scaled to their own volume of Cu: PBEsol (360 eV, lengths × 0.9964) and RPBE (360 eV, lengths × 1.0269). Neighbours are an element's atoms up to 1.25 times as far as its nearest. A segregation energy is a form's energy less that of the guest's lowest form in the perfect crystal, so a negative one means that the boundary binds it. Whether the guest would dissolve or precipitate isn't tested.", "known_errors": "In our tests on 14 cases in metals, twice the area moved the lowest segregation energy by 0.04 eV on average (6% of the mean size, and at most 0.20 eV), and the change in the work of separation by 0.05 eV on average (5% of the mean size, and at most 0.39 eV). Harder searches on other potentials found a form over 0.05 eV lower, in the bulk or at the boundary, in none of 40 random cases, and on the faces in 1 of 40.", "lab_check": "This sort missed its lab check, of segregation energies in metals. Differences between guests' enthalpies in one metal were off by 0.43 eV, or 139% of their measured size. The median of three of our higher-energy boundaries stood for a polycrystal. Ours is the lowest site's energy at 0 K, while a measurement is made hot, and averages over many sites.", "clean_boundary": {"method": "r²SCAN", "crystal": "fcc", "sigma": 9, "disorientation_deg": 38.94, "energy_J_m2": 0.664, "excess_volume_A": 0.12, "work_of_separation_J_m2": 3.12, "roomiest_hole_radius_A": 1.9, "roomiest_hole_radius_in_the_bulk_A": 1.79, "repeat_in_coincidence_cells": 1, "found_by": "A search of 12,279 trials on interatomic potentials, ranked by the learned PET-MAD, varied the grains' slide, the boundary's number of atoms and its repeat, at the crystal's composition. r²SCAN relaxed the lowest candidates, and this is the lowest of those that ended soundly, or the simplest that ties with it."}, "in_the_perfect_crystal": [{"form": "in place of Cu", "r²SCAN": {"site_without_the_guest": {"neighbours": "12 Cu at a mean 2.53 Å", "Voronoi_volume_A3": 11.4}, "guest_to_neighbours_A": {"Cu": [2.51, 2.51, 2.52, 2.52, 2.52, 2.52, 2.52, 2.52, 2.52, 2.52, 2.52, 2.52]}, "guest_Voronoi_volume_A3": 11.3, "largest_move_of_the_host_A": 0.01, "guest_Bader_charge_e": -0.08}}], "at_the_boundary": [{"form": "in place of Cu, 3.0 Å from the plane", "such_places_per_nm2": 7.37, "r²SCAN": {"site_without_the_guest": {"neighbours": "11 Cu at a mean 2.49 Å", "Voronoi_volume_A3": 11.4}, "guest_to_neighbours_A": {"Cu": [2.44, 2.44, 2.46, 2.46, 2.47, 2.47, 2.47, 2.47, 2.48, 2.52, 2.52]}, "guest_Voronoi_volume_A3": 11.2, "largest_move_of_the_host_A": 0.02, "guest_Bader_charge_e": -0.08, "segregation_energy_eV": 0.01}}, {"form": "in place of Cu, 3.2 Å from the plane", "such_places_per_nm2": 7.37, "r²SCAN": {"site_without_the_guest": {"neighbours": "12 Cu at a mean 2.53 Å", "Voronoi_volume_A3": 11.4}, "guest_to_neighbours_A": {"Cu": [2.47, 2.47, 2.49, 2.49, 2.49, 2.49, 2.49, 2.49, 2.52, 2.52, 2.61, 2.62]}, "guest_Voronoi_volume_A3": 11.2, "largest_move_of_the_host_A": 0.03, "guest_Bader_charge_e": -0.09, "segregation_energy_eV": 0.01}}, {"form": "in place of Cu, 1.6 Å from the plane (the tightest site)", "such_places_per_nm2": 7.37, "r²SCAN": {"site_without_the_guest": {"neighbours": "12 Cu at a mean 2.52 Å", "Voronoi_volume_A3": 11.3}, "guest_to_neighbours_A": {"Cu": [2.42, 2.42, 2.46, 2.47, 2.51, 2.51, 2.51, 2.51, 2.51, 2.52, 2.63, 2.66]}, "guest_Voronoi_volume_A3": 11.1, "largest_move_of_the_host_A": 0.02, "guest_Bader_charge_e": -0.11, "segregation_energy_eV": 0.02}}, {"form": "in place of Cu, 2.1 Å from the plane", "such_places_per_nm2": 7.37, "r²SCAN": {"site_without_the_guest": {"neighbours": "11 Cu at a mean 2.50 Å", "Voronoi_volume_A3": 11.5}, "guest_to_neighbours_A": {"Cu": [2.43, 2.43, 2.44, 2.47, 2.47, 2.49, 2.49, 2.51, 2.51, 2.52, 2.52]}, "guest_Voronoi_volume_A3": 11.3, "largest_move_of_the_host_A": 0.02, "guest_Bader_charge_e": -0.08, "segregation_energy_eV": 0.02}}, {"form": "in place of Cu, 0.6 Å from the plane", "such_places_per_nm2": 7.37, "r²SCAN": {"site_without_the_guest": {"neighbours": "11 Cu at a mean 2.51 Å", "Voronoi_volume_A3": 11.6}, "guest_to_neighbours_A": {"Cu": [2.42, 2.42, 2.43, 2.43, 2.45, 2.45, 2.51, 2.51, 2.52, 2.52, 2.73]}, "guest_Voronoi_volume_A3": 11.4, "largest_move_of_the_host_A": 0.03, "guest_Bader_charge_e": -0.08, "segregation_energy_eV": 0.03}}, {"form": "in place of Cu, 3.6 Å from the plane", "such_places_per_nm2": 7.37, "r²SCAN": {"site_without_the_guest": {"neighbours": "12 Cu at a mean 2.56 Å", "Voronoi_volume_A3": 11.7}, "guest_to_neighbours_A": {"Cu": [2.4, 2.48, 2.5, 2.5, 2.51, 2.52, 2.56, 2.56, 2.57, 2.58, 2.65, 2.65]}, "guest_Voronoi_volume_A3": 11.5, "largest_move_of_the_host_A": 0.03, "guest_Bader_charge_e": -0.08, "segregation_energy_eV": 0.03}}, {"form": "in place of Cu, 2.0 Å from the plane (the roomiest site)", "such_places_per_nm2": 7.37, "r²SCAN": {"site_without_the_guest": {"neighbours": "13 Cu at a mean 2.64 Å", "Voronoi_volume_A3": 12.6}, "guest_to_neighbours_A": {"Cu": [2.51, 2.52, 2.61, 2.62, 2.62, 2.62, 2.62, 2.64, 2.64, 2.64, 2.65, 2.66, 2.74]}, "guest_Voronoi_volume_A3": 12.4, "largest_move_of_the_host_A": 0.04, "guest_Bader_charge_e": -0.03, "segregation_energy_eV": 0.1}}], "lowest_form": {"segregation_energy_eV": {"r²SCAN": 0.01, "PBEsol": 0.01, "RPBE": 0.0}, "agreement": "In r²SCAN, PBEsol and RPBE the value is within 0.05 eV of zero."}, "cohesion": {"method": "The cell is parted at the weakest cut that was found for the clean boundary (others may be as weak) by 13 Å of vacuum, with a dipole correction, and relaxed. The change in the work of separation is the guest's energy on the faces less that in its lowest form at the boundary (Rice and Wang's measure), so a positive one strengthens it and a negative one embrittles it. This is ideal brittle parting, with no plasticity, and it matters only as far as the guest gathers there. r²SCAN relaxed 3 of the potential's forms on the faces.", "lab_check": "This sort passed its lab check, of the sign of a guest's effect on cohesion in metals. Most of those measurements are loose, and the size of the change is unchecked.", "with_the_guest_in_its_lowest_form_on_or_just_under_either_face": {"form": "in place of Cu, 2.0 Å beneath the outermost plane of a face", "r²SCAN": {"site_without_the_guest": {"neighbours": "11 Cu at a mean 2.48 Å", "Voronoi_volume_A3": 11.3}, "guest_to_neighbours_A": {"Cu": [2.39, 2.39, 2.45, 2.47, 2.47, 2.47, 2.49, 2.49, 2.5, 2.52, 2.52]}, "guest_Voronoi_volume_A3": 11.1, "largest_move_of_the_host_A": 0.05, "guest_Bader_charge_e": -0.05, "change_in_work_function_eV": 0.0, "segregation_energy_eV": 0.07}, "change_in_work_of_separation_eV_per_guest": {"r²SCAN": 0.06, "PBEsol": 0.07, "RPBE": 0.06}, "at_this_coverage": {"r²SCAN": {"J_m2": 0.01, "percent_of_the_clean_work": 0.3}}, "agreement": "The methods agree on the sign. In r²SCAN, PBEsol and RPBE it raises the work of separation of the boundary. They span 0.01 eV, or 14% of the largest."}, "with_the_guest_left_where_that_cut_finds_it": "That cut misses the guest, which stays 2.8 Å under a face."}, "structure": {"about": "The lowest form at the boundary, relaxed in r²SCAN, in Å, from the guest outwards. The boundary is normal to z.", "cell": [[10.113, 0.0, 0.0], [5.057, 10.727, 0.0], [0.0, 0.0, 22.992]], "atoms": "Ni 0.00 0.00 0.00; Cu 0.00 2.28 0.87; Cu 0.00 0.39 2.41; Cu -1.26 -1.56 1.43; Cu 1.26 -1.56 1.43; Cu 1.25 -0.70 -2.01; Cu -1.26 -0.70 -2.01; Cu 1.26 1.76 -1.19; Cu -1.26 1.76 -1.19; Cu 0.00 -2.42 -0.56; Cu 2.52 0.00 0.00; Cu -2.52 0.00 0.00; Cu 0.00 1.08 -3.22; Cu 2.53 0.39 2.42; Cu 2.53 2.29 0.88; Cu -2.53 2.29 0.88; Cu -2.53 0.39 2.42; Cu -2.53 -2.44 -0.55; Cu 2.53 -2.43 -0.55; Cu 1.26 2.41 3.06; Cu -1.26 2.41 3.06; Cu 0.00 -2.95 2.99; Cu 2.52 1.08 -3.22; Cu -2.53 1.08 -3.22; Cu 0.00 3.62 -2.22; Cu 1.26 -3.01 -2.72; Cu -1.27 -3.01 -2.72; Cu 1.26 -0.91 4.04; Cu -1.26 -0.91 4.04; Cu -3.79 -1.56 1.44; Cu 3.79 -1.56 1.44; Cu 3.79 -0.70 -2.02; Cu 3.79 1.77 -1.20; Cu -3.79 1.77 -1.20; Cu -3.79 -0.70 -2.02; Cu 0.00 -1.29 -4.16; Cu -1.26 4.20 -0.13; Cu 1.26 4.20 -0.13; Cu 1.26 -4.17 1.01; Cu -1.26 -4.17 1.01; Cu 0.00 4.45 2.00; Cu 0.00 -4.72 -1.28; Cu 2.53 -2.95 2.98; Cu -2.53 -2.95 2.98; Cu 2.52 3.62 -2.22; Cu -2.53 3.62 -2.22; Cu 2.52 -1.29 -4.16; Cu -2.53 -1.29 -4.16; Cu -5.06 0.00 0.00; Cu 0.00 1.19 5.04; Cu 1.26 2.93 -4.25; Cu -1.27 2.93 -4.25; Cu 3.79 2.41 3.06; Cu -3.79 2.41 3.06; Cu 1.26 0.51 -5.31; Cu -1.27 0.51 -5.31; Cu -2.53 4.45 2.01; Cu 2.53 4.45 2.01; Cu 2.53 -4.73 -1.28; Cu -2.53 -4.73 -1.28; Cu -3.79 -3.01 -2.72; Cu 3.79 -0.91 4.04; Cu -3.79 -0.91 4.04; Cu 5.06 2.29 0.88; Cu 5.06 0.39 2.42; Cu -5.06 -2.43 -0.55; Cu 3.79 4.20 -0.14; Cu -3.79 -4.18 1.01; Cu 2.53 1.19 5.03; Cu -2.53 1.19 5.03; Cu 0.00 3.80 4.60; Cu -0.01 -3.59 -4.89; Cu 5.05 1.08 -3.22; Cu 1.26 -3.07 5.17; Cu -1.26 -3.07 5.17; Cu -1.26 -4.97 3.62; Cu 1.27 -4.97 3.62; Cu 0.00 -1.16 6.18; Cu 3.79 2.93 -4.25; Cu 1.26 -5.32 -3.42; Cu -1.27 -5.32 -3.42; Cu -2.53 3.80 4.60; Cu 2.53 3.80 4.60; Cu 3.79 0.51 -5.31; Cu -3.80 0.51 -5.31; Cu 2.52 -3.59 -4.89; Cu -5.06 -2.95 2.99; Cu -2.54 -3.59 -4.89; Cu 5.05 3.62 -2.22; Cu -5.06 -1.30 -4.16; Cu 0.00 2.42 -6.33; Cu 2.53 -1.16 6.18; Cu -2.53 -1.16 6.18; Cu 1.26 -1.84 -6.46; Cu -1.27 -1.84 -6.46; Cu 5.06 4.45 2.01; Cu -5.06 -4.73 -1.28; Cu -3.79 -3.08 5.17; Cu -0.01 4.71 -5.45; Cu -3.79 -4.97 3.62; Cu 2.52 2.42 -6.33; Cu -2.53 2.42 -6.33; Cu 5.05 1.19 5.04; Cu 1.26 2.93 6.60; Cu -1.26 2.93 6.60; Cu -3.80 -5.33 -3.43; Cu -0.01 0.26 -7.45; Cu 1.26 0.64 7.33; Cu -1.27 0.64 7.33; Cu -6.32 -3.01 -2.72; Cu 6.32 4.20 -0.14; Cu 2.52 4.71 -5.44; Cu -2.53 4.71 -5.44; Cu -6.32 -4.18 1.01; Cu 3.79 -1.84 -6.46; Cu -3.80 -1.84 -6.46; Cu 5.06 3.80 4.60; Cu 2.52 0.26 -7.45; Cu -2.53 0.26 -7.45; Cu -5.06 -3.59 -4.89; Cu -5.06 -1.16 6.18; Cu 0.00 -3.59 7.25; Cu 3.79 2.93 6.60; Cu 6.32 2.93 -4.25; Cu -1.26 -5.36 6.05; Cu 1.27 -5.36 6.05; Cu -1.26 5.36 6.05; Cu 1.26 5.36 6.05; Cu 3.79 0.64 7.33; Cu -3.80 0.64 7.33; Cu 1.26 -4.45 -6.89; Cu -1.27 -4.45 -6.89; Cu 5.05 2.42 -6.32; Cu 2.53 -3.59 7.25; Cu -2.53 -3.59 7.25; Cu 1.26 -1.74 8.27; Cu -1.27 -1.74 8.27; Cu -6.32 -3.08 5.17; Cu 5.05 4.71 -5.44; Cu -6.32 -4.97 3.62; Cu 1.26 2.30 -8.51; Cu -1.27 2.30 -8.51; Cu -6.32 -5.33 -3.43; Cu -0.01 -3.07 -8.43; Cu -0.01 4.32 -7.87; Cu 5.05 0.26 -7.45; Cu -3.80 -4.45 -6.89; Cu 0.00 2.36 8.77; Cu 1.26 -1.05 -9.07; Cu -1.27 -1.05 -9.07; Cu 3.79 -1.74 8.27; Cu -3.80 -1.74 8.27; Cu 0.00 4.67 8.07; Cu 2.52 -3.07 -8.43; Cu 2.52 4.32 -7.87; Cu -2.54 -3.07 -8.43; Cu -2.53 4.32 -7.87; Cu 2.52 2.35 8.77; Cu -2.53 2.35 8.77; Cu -0.01 0.04 9.48; Cu -5.06 -3.59 7.25; Cu 3.79 2.30 -8.51; Cu 6.32 2.93 6.60; Cu -3.80 2.30 -8.51; Cu 2.53 4.67 8.07; Cu -2.53 4.67 8.07; Cu 2.52 0.04 9.48; Cu -2.54 0.04 9.48; Cu 3.79 -1.05 -9.07; Cu -3.80 -1.05 -9.07; Cu -0.01 0.91 -10.06; Cu 1.26 -4.28 9.27; Cu -1.27 -4.28 9.27; Cu 5.05 4.32 -7.87; Cu -5.06 -3.07 -8.43; Cu -6.33 -4.45 -6.89; Cu 5.05 2.35 8.77; Cu 2.52 0.91 -10.06; Cu -2.53 0.91 -10.06; Cu -0.01 -2.43 10.30; Cu 5.06 4.67 8.06; Cu 5.05 0.04 9.47; Cu 1.26 -5.11 -9.49; Cu -1.27 -5.11 -9.49; Cu 2.52 -2.43 10.30; Cu -2.54 -2.43 10.30; Cu -3.80 -4.28 9.27; Cu -0.01 3.52 -10.49; Cu 1.26 4.07 10.21; Cu -1.27 4.07 10.21; Cu 1.26 -2.94 -10.62; Cu -1.27 -2.94 -10.62; Cu 1.26 1.78 10.94; Cu -1.27 1.78 10.94; Cu 5.05 0.91 -10.06; Cu 2.52 3.52 -10.49; Cu -2.53 3.52 -10.49; Cu -3.80 -5.11 -9.49; Cu 1.26 -0.65 11.49; Cu -1.27 -0.65 11.49; Cu 3.79 4.07 10.21; Cu -3.80 -2.94 -10.62; Cu 3.79 1.78 10.94; Cu -3.80 1.78 10.94; Cu -5.06 -2.43 10.30; Cu -6.32 -4.28 9.27; Cu 3.79 -0.65 11.49; Cu -3.80 -0.65 11.49; Cu 5.05 3.52 -10.49; Cu -0.01 -4.86 11.36; Cu -6.33 -5.11 -9.49; Cu 2.52 -4.86 11.36; Cu -2.53 -4.86 11.36; Cu 6.32 4.07 10.21; Cu -6.33 -2.94 -10.62; Cu -5.06 -4.86 11.36"}, "run_times": ["relaxations with the learned potential PET-MAD, which propose the guest's sites, 3 runs (108 to 216 atoms): 90 to 236 s each on 16 vCPUs (Intel Xeon).", "r²SCAN relaxation, 4 runs (108 to 109 atoms): 104 to 298 s each on 8 vCPUs (AMD EPYC).", "r²SCAN single point, with a search for lower electronic states, in the DFT code, 3 runs (108 to 216 atoms): 27 to 89 s each on one H200.", "PBEsol stresses of the perfect crystal, for its lattice, in the DFT code (1 atoms): 4 s on 16 vCPUs (AMD EPYC).", "PBEsol single point, with a search for lower electronic states, in the DFT code, 2 runs (108 atoms): 322 to 393 s each on 8 vCPUs (AMD EPYC).", "RPBE stresses of the perfect crystal, for its lattice, in the DFT code (1 atoms): 5 s on 16 vCPUs (AMD EPYC).", "RPBE single point, with a search for lower electronic states, in the DFT code, 2 runs (108 atoms): 355 to 446 s each on 8 vCPUs (AMD EPYC).", "r²SCAN relaxation, 2 runs (216 atoms): 183 to 298 s each on 16 vCPUs (AMD EPYC).", "r²SCAN relaxation, 9 runs (216 atoms): 334 to 1,292 s each on 32 vCPUs (AMD EPYC, Intel Xeon).", "r²SCAN single point, with a search for lower electronic states, in the DFT code (216 atoms): 1,099 s on 32 vCPUs (AMD EPYC).", "r²SCAN single point, with a search for lower electronic states, in the DFT code, 9 runs (216 atoms): 55 to 83 s each on one H100.", "PBEsol single point, with a search for lower electronic states, in the DFT code, 3 runs (216 atoms): 41 to 51 s each on one H100.", "PBEsol single point, with a search for lower electronic states, in the DFT code (216 atoms): 1,292 s on 16 vCPUs (AMD EPYC).", "RPBE single point, with a search for lower electronic states, in the DFT code, 3 runs (216 atoms): 43 to 55 s each on one H100.", "RPBE single point, with a search for lower electronic states, in the DFT code (216 atoms): 1,187 s on 16 vCPUs (AMD EPYC).", "r²SCAN relaxation (216 atoms): 21 s on one H200.", "r²SCAN relaxation, 4 runs (216 atoms): 17 to 37 s each on one H100.", "PBEsol single point, with a search for lower electronic states, in the DFT code (216 atoms): 41 s on one H200.", "RPBE single point, with a search for lower electronic states, in the DFT code (216 atoms): 41 s on one H200."]}